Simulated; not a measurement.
{"material": "P4/nmm LaSF(001) on Imma Zn₂SnO₄(010) [spinel (110)]", "family": "junctions of semiconductors and insulators", "design": {"substrate": "Zn2SnO4", "film": "LaSF", "fit": 1}, "method": "One abrupt interface between two stoichiometric slabs in vacuum, at 0 K, with the film strained to the substrate. Indices are on the axes of each space group's standard setting. Each crystal was relaxed beforehand in r²SCAN+rVV10 in VASP. The learned potential PET-MAD ranked its faces and endings, and with D3 chose the arrangement, and but for magnetic metals and some other magnets set the film's thinning and inner displacements and each slab's far face, which DFT holds as they are. r²SCAN+rVV10 in our DFT code (PAW, 480 eV, dipole correction) relaxed up to 6 Å on each side of the interface, and the same atoms of each slab alone, for up to three pairs of endings. The values are those of the pair with the highest work of separation less the cost of its two cuts, which is the potential's less what the bare slabs gain in DFT. Band edges are those of the unstrained bulk crystals in HSE06, plus any spin–orbit shift from r²SCAN in VASP, lined up by the atoms' potentials in each slab's middle, and followed to the interface along any field there.", "check_against_measurements": {"summary": "The valence offsets were compared with published measurements on 103 pairs, whatever face was measured, and the conduction offsets on 40, many of them derived from measured gaps. They were 0.91 and 0.93 eV off (root mean square). Half of the valence offsets were within 0.38 eV, but 19 missed by over 1 eV, and the worst by 3.9 eV. Sorted afterwards, those with a face that is said to be made neutral by a partly filled plane, or with a warning of a field, did no better than predicting no change, and those with a gap of over 6 eV were about 1.2 eV off. The work and the dipole are unchecked. About a fifth of the library was added after this comparison: most of its magnets, ordered alloys and semimetals, every crystal of over 24 atoms, and those with Pr, Nd or a noble gas.", "properties": {"valence offset": {"bar": "missed, with a mean error in a change of 0.92 eV, against a bar of 0.35 and 1.76 for predicting no change", "least_change_taken_as_resolved": "0.95 eV"}, "conduction offset": {"bar": "missed, with a mean error in a change of 0.70 eV, against a bar of 0.35 and 1.42 for predicting no change", "least_change_taken_as_resolved": "0.95 eV"}}}, "known_limit": "Our DFT code often warns that a k-mesh, which is shifted off Γ, lacks the crystal's symmetry. For 107 bulk crystals with that warning, the HSE06 gaps were within 0.1 eV of VASP's. Its effect on the slabs is untested.", "warnings": ["Zn₂SnO₄ is a small ordered cell, which stands for a crystal whose mixed atoms are usually disordered. Its gap and band edges may differ from a random one's by a few tenths of an eV.", "Nothing tests how far the two crystals would react in time, or whether this interface could be grown. Other faces, endings or oxygen contents can give very different values."], "caution": "Some of these results are doubtful; see the notes after them.", "substrate": {"formula": "Zn2SnO4", "space_group": "Imma", "lattice_lengths_A": [5.984, 6.236, 8.66], "face": "(010)", "cells_in_the_ending": 1, "outer_planes_before_relaxing": "Sn₂O₄, Zn₄O₄ at 1.7 Å", "on_the_relaxed_bare_face": "each element's outermost atom lies at a depth of 0.0 Å for O, 0.2 Å for Sn and 1.5 Å for Zn", "hse06_gap_eV": 2.82, "r2scan_rvv10_gap_without_spin_orbit_coupling_eV": 1.53, "spin_orbit_coupling_included": true, "bare_ionisation_energy_eV": 7.07, "bare_electron_affinity_eV": 4.26}, "film": {"formula": "LaSF", "space_group": "P4/nmm", "lattice_lengths_A": [4.039, 4.039, 6.932], "face": "(001)", "cells_in_the_ending": 1, "outer_planes_before_relaxing": "S, La at 0.8 Å, F₂ at 2.4 Å", "on_the_relaxed_bare_face": "each element's outermost atom lies at a depth of 0.0 Å for S, 0.8 Å for La and 2.4 Å for F", "note": "The lattice lengths are the unstrained crystal's, and the bare levels the strained film's.", "hse06_gap_eV": 2.35, "r2scan_rvv10_gap_without_spin_orbit_coupling_eV": 1.82, "spin_orbit_coupling_included": true, "bare_ionisation_energy_eV": 6.89, "bare_electron_affinity_eV": 4.54}, "fit": "6 cells of LaSF(001) on 2 of Zn₂SnO₄(010), with [110] along [100], in 103.6 Å² and 332 atoms; the film is strained by +4.8% and +1.1% in the plane and −3.2% along its normal", "values": {"valence_offset_eV": 0.8, "conduction_offset_eV": 0.34, "work_of_separation_J_per_m2": 1.14, "shortest_distance_across_A": 2.21, "interface_dipole_eV": 0.62, "alignment": "staggered (type II), with the lower conduction edge in Zn₂SnO₄ and the higher valence edge in LaSF"}, "standard_errors": {}, "definitions": {"valence_offset_eV": "The film's valence edge less the substrate's.", "conduction_offset_eV": "The film's conduction edge less the substrate's.", "work_of_separation_J_per_m2": "The energy to part the interface into two relaxed slabs, with the film still strained.", "shortest_distance_across_A": "The shortest distance between an atom of the substrate and one of the film.", "interface_dipole_eV": "How far joining raises the film's levels against the substrate's, from where a common vacuum level puts them."}, "search": ["the learned potential PET-MAD, with D3's dispersion, relaxed 32 placings of 2 pairs of endings, and has a work of separation of 1.13 J/m² for this one", "Zn₂SnO₄ ends, before relaxing and in one cell of its face, in Sn₂O₄, Zn₄O₄ at 1.7 Å", "LaSF ends, before relaxing and in one cell of its face, in S, La at 0.8 Å, F₂ at 2.4 Å", "Zn₂SnO₄'s indices are on its ordered cell's axes, and its (010) is the (110) face of its parent spinel"], "other_endings": ["in the same DFT with Zn₂SnO₄ ending in Zn₄O₄, Sn₂O₄ at 1.6 Å, which ranks 0.32 J/m² behind: valence offset +0.38 eV, conduction offset −0.09 eV, dipole +0.12 eV and work of separation 0.83 J/m², with a bare ionisation energy of 7.14 eV for Zn₂SnO₄ and S–Zn nearest across (its joined cell's furthest atom, of O, moved 1.02 Å)"], "bonding": "shortest distance across 2.21 Å (La–O, the film's atom first); contacts within 1.17 times their covalent radii and 0.7 Å of both atoms' shortest: La–O 4.8 per nm² at 2.21–2.61 Å, S–Sn 3.9 per nm² at 2.46–2.52 Å", "structure": {"cell_A": [[5.984, 0.0, 0.0], [0.0, 17.319, 0.0], [0.0, 0.0, 57.6]], "symbols": "Zn Zn Zn Zn O O O O O O Sn Sn O O Zn Zn Zn Zn O O O O O O Sn Sn O O Zn Zn Zn Zn O O O O O O Sn Sn O O Zn Zn Zn Zn O O O O O O Sn Sn O O Zn Zn Zn Zn O O O O O O Sn Sn O O Zn Zn Zn Zn O O O O O O Sn Sn O O Zn Zn Zn Zn O O O O O O Sn Sn O O Zn Zn Zn Zn O O O O O O Sn Sn O O Zn Zn Zn Zn O O O O O O Sn Sn O O Zn Zn Zn Zn O O O O O O Sn Sn O O Zn Zn Zn Zn O O O O O O Sn Sn O O Zn Zn Zn Zn O O O O O O Sn Sn O O Zn Zn Zn Zn O O O O O O Sn Sn O O Zn Zn Zn Zn O O O O O O Sn Sn O O Zn Zn Zn Zn O O O O O O Sn Sn O O Zn Zn Zn Zn O O O O O O Sn Sn O O S La F F La S S La F F La S S La F F La S S La F F La S S La F F La S S La F F La S S La F F La S S La F F La S S La F F La S S La F F La S S La F F La S S La F F La S S La F F La S S La F F La S S La F F La S S La F F La S S La F F La S S La F F La S", "substrate_atoms": 224, "positions_from_the_learned_potential_A": [[1.5, 6.5, 7.02], [4.49, 6.49, 7.02], [0.0, 3.57, 7.22], [2.99, 0.75, 7.22], [1.45, 8.42, 6.78], [1.54, 4.57, 6.79], [4.53, 8.42, 6.79], [4.45, 4.57, 6.78], [2.99, 6.36, 8.33], [0.0, 6.63, 8.34], [2.99, 4.29, 8.18], [0.0, 0.03, 8.18], [2.99, 2.26, 8.36], [5.98, 2.07, 8.36], [4.49, 2.16, 9.88], [1.5, 2.16, 9.88], [2.99, 7.51, 9.91], [0.0, 5.48, 9.91], [4.38, 4.27, 9.82], [4.59, 0.06, 9.82], [1.6, 4.27, 9.82], [1.39, 0.06, 9.82], [5.98, 2.04, 11.3], [2.99, 2.29, 11.3], [0.0, 0.0, 11.38], [2.99, 4.33, 11.38], [0.0, 6.62, 11.49], [2.99, 6.37, 11.49], [1.5, 6.49, 12.94], [4.49, 6.49, 12.94], [0.0, 3.11, 12.94], [2.99, 1.22, 12.94], [1.4, 8.65, 12.94], [1.59, 4.34, 12.94], [4.59, 8.65, 12.94], [4.39, 4.34, 12.94], [2.99, 6.37, 14.39], [5.98, 6.62, 14.39], [2.99, 4.33, 14.5], [5.98, 0.0, 14.5], [2.99, 2.29, 14.61], [5.98, 2.04, 14.61], [4.49, 2.16, 16.06], [1.5, 2.16, 16.06], [2.99, 7.44, 16.06], [0.0, 5.55, 16.06], [4.39, 4.32, 16.06], [4.59, 0.01, 16.06], [1.59, 4.32, 16.06], [1.4, 0.01, 16.06], [0.0, 2.04, 17.51], [2.99, 2.29, 17.51], [0.0, 0.0, 17.62], [2.99, 4.33, 17.62], [5.98, 6.62, 17.72], [2.99, 6.37, 17.72], [1.5, 6.49, 19.18], [4.49, 6.49, 19.18], [5.98, 3.11, 19.18], [2.99, 1.22, 19.18], [1.4, 8.65, 19.18], [1.59, 4.34, 19.18], [4.59, 8.65, 19.18], [4.39, 4.34, 19.18], [2.99, 6.37, 20.63], [5.98, 6.62, 20.63], [2.99, 4.33, 20.74], [0.0, 0.0, 20.74], [2.99, 2.29, 20.84], [0.0, 2.04, 20.84], [4.49, 2.16, 22.3], [1.5, 2.16, 22.3], [2.99, 7.44, 22.3], [0.0, 5.55, 22.3], [4.39, 4.32, 22.3], [4.59, 0.01, 22.3], [1.59, 4.32, 22.3], [1.4, 0.01, 22.3], [0.0, 2.04, 23.75], [2.99, 2.29, 23.75], [0.0, 0.0, 23.85], [2.99, 4.33, 23.85], [0.0, 6.62, 23.96], [2.99, 6.37, 23.96], [1.51, 6.51, 25.41], [4.49, 6.5, 25.41], [5.96, 3.08, 25.43], [2.98, 1.23, 25.4], [1.43, 8.66, 25.42], [1.56, 4.34, 25.41], [4.63, 8.7, 25.45], [4.36, 4.29, 25.43], [3.03, 6.35, 26.86], [5.97, 6.66, 26.85], [2.9, 4.29, 26.96], [0.03, 0.04, 26.97], [2.86, 2.26, 27.1], [0.05, 2.1, 27.18], [4.36, 2.03, 28.49], [1.48, 1.98, 28.65], [3.12, 7.48, 28.52], [5.71, 5.48, 28.36], [4.37, 4.04, 28.43], [4.69, 0.12, 28.5], [1.56, 4.65, 28.59], [1.55, 17.22, 28.32], [0.6, 1.16, 30.38], [2.83, 2.61, 30.08], [0.82, 16.49, 30.11], [3.04, 4.64, 30.0], [1.62, 7.82, 31.16], [4.24, 6.23, 29.73], [1.5, 15.16, 7.02], [4.49, 15.15, 7.02], [0.0, 12.23, 7.22], [2.99, 9.41, 7.22], [1.45, 17.08, 6.78], [1.54, 13.23, 6.79], [4.53, 17.08, 6.79], [4.45, 13.23, 6.78], [2.99, 15.02, 8.33], [0.0, 15.29, 8.34], [2.99, 12.95, 8.18], [0.0, 8.69, 8.18], [2.99, 10.92, 8.36], [5.98, 10.72, 8.36], [4.49, 10.82, 9.88], [1.5, 10.82, 9.88], [2.99, 16.17, 9.91], [0.0, 14.14, 9.91], [4.38, 12.93, 9.82], [4.59, 8.72, 9.82], [1.6, 12.93, 9.82], [1.39, 8.72, 9.82], [5.98, 10.7, 11.3], [2.99, 10.95, 11.3], [0.0, 8.66, 11.38], [2.99, 12.99, 11.38], [0.0, 15.28, 11.49], [2.99, 15.03, 11.49], [1.5, 15.15, 12.94], [4.49, 15.15, 12.94], [0.0, 11.77, 12.94], [2.99, 9.88, 12.94], [1.4, 17.31, 12.94], [1.59, 13.0, 12.94], [4.59, 17.31, 12.94], [4.39, 13.0, 12.94], [2.99, 15.03, 14.39], [5.98, 15.28, 14.39], [2.99, 12.99, 14.5], [5.98, 8.66, 14.5], [2.99, 10.95, 14.61], [5.98, 10.7, 14.61], [4.49, 10.82, 16.06], [1.5, 10.82, 16.06], [2.99, 16.1, 16.06], [0.0, 14.21, 16.06], [4.39, 12.98, 16.06], [4.59, 8.67, 16.06], [1.59, 12.98, 16.06], [1.4, 8.67, 16.06], [0.0, 10.7, 17.51], [2.99, 10.95, 17.51], [0.0, 8.66, 17.62], [2.99, 12.99, 17.62], [5.98, 15.28, 17.72], [2.99, 15.03, 17.72], [1.5, 15.15, 19.18], [4.49, 15.15, 19.18], [5.98, 11.77, 19.18], [2.99, 9.88, 19.18], [1.4, 17.31, 19.18], [1.59, 13.0, 19.18], [4.59, 17.31, 19.18], [4.39, 13.0, 19.18], [2.99, 15.03, 20.63], [5.98, 15.28, 20.63], [2.99, 12.99, 20.74], [0.0, 8.66, 20.74], [2.99, 10.95, 20.84], [0.0, 10.7, 20.84], [4.49, 10.82, 22.3], [1.5, 10.82, 22.3], [2.99, 16.1, 22.3], [0.0, 14.21, 22.3], [4.39, 12.98, 22.3], [4.59, 8.67, 22.3], [1.59, 12.98, 22.3], [1.4, 8.67, 22.3], [0.0, 10.7, 23.75], [2.99, 10.95, 23.75], [0.0, 8.66, 23.85], [2.99, 12.99, 23.85], [0.0, 15.28, 23.96], [2.99, 15.03, 23.96], [1.54, 15.18, 25.37], [4.53, 15.12, 25.36], [0.04, 11.72, 25.42], [3.02, 9.9, 25.44], [1.4, 0.01, 25.39], [1.63, 12.95, 25.44], [4.59, 0.04, 25.42], [4.43, 12.93, 25.38], [3.06, 14.95, 26.75], [0.05, 15.3, 26.76], [3.06, 12.92, 26.95], [0.07, 8.71, 27.0], [3.04, 10.89, 27.22], [0.08, 10.74, 27.15], [4.58, 10.9, 28.64], [1.51, 10.99, 28.68], [3.27, 16.23, 28.17], [0.31, 14.09, 28.22], [4.61, 13.05, 28.32], [4.7, 8.71, 28.62], [1.86, 13.0, 28.62], [1.46, 8.6, 28.53], [0.09, 10.57, 30.11], [3.56, 11.68, 30.31], [0.12, 8.54, 30.16], [3.68, 13.71, 30.03], [5.59, 14.98, 29.83], [2.64, 15.4, 29.89], [1.65, 2.29, 50.82], [1.66, 16.72, 49.97], [0.16, 0.84, 48.41], [3.15, 0.84, 48.41], [1.65, 2.28, 46.87], [1.65, 16.72, 46.09], [1.65, 2.28, 44.0], [1.65, 16.72, 43.23], [0.15, 0.84, 41.69], [3.15, 0.84, 41.69], [1.65, 2.28, 40.15], [1.65, 16.72, 39.38], [1.65, 2.28, 37.29], [1.63, 16.77, 36.55], [0.09, 0.71, 35.02], [3.12, 0.74, 34.96], [1.7, 2.08, 32.11], [1.42, 16.48, 32.54], [1.65, 8.07, 50.82], [1.66, 5.17, 49.97], [0.16, 6.61, 48.41], [3.15, 6.61, 48.41], [1.65, 8.05, 46.87], [1.65, 5.17, 46.09], [1.65, 8.06, 44.0], [1.65, 5.17, 43.23], [0.15, 6.61, 41.69], [3.15, 6.61, 41.69], [1.65, 8.06, 40.15], [1.65, 5.17, 39.38], [1.65, 8.06, 37.29], [1.68, 5.16, 36.52], [0.28, 6.52, 34.74], [3.25, 6.6, 34.79], [1.73, 8.15, 33.33], [2.01, 4.98, 32.21], [4.64, 5.18, 50.82], [4.65, 2.29, 49.97], [3.15, 3.73, 48.41], [0.16, 3.73, 48.41], [4.64, 5.17, 46.87], [4.64, 2.28, 46.09], [4.64, 5.17, 44.0], [4.64, 2.28, 43.23], [3.15, 3.73, 41.69], [0.15, 3.73, 41.69], [4.64, 5.17, 40.15], [4.64, 2.28, 39.38], [4.64, 5.17, 37.29], [4.65, 2.29, 36.43], [3.21, 3.86, 35.01], [0.19, 3.84, 34.99], [4.69, 5.03, 33.57], [4.7, 2.28, 32.69], [1.65, 13.84, 50.82], [1.66, 10.95, 49.97], [0.16, 12.39, 48.41], [3.15, 12.39, 48.41], [1.65, 13.83, 46.87], [1.65, 10.94, 46.09], [1.65, 13.83, 44.0], [1.65, 10.94, 43.23], [0.15, 12.39, 41.69], [3.15, 12.39, 41.69], [1.65, 13.83, 40.15], [1.65, 10.94, 39.38], [1.65, 13.83, 37.29], [1.65, 10.88, 36.34], [0.07, 12.49, 35.02], [3.13, 12.5, 35.05], [1.6, 13.71, 33.68], [1.62, 11.06, 32.82], [4.64, 10.95, 50.82], [4.65, 8.06, 49.97], [3.15, 9.5, 48.41], [0.16, 9.5, 48.41], [4.64, 10.94, 46.87], [4.64, 8.06, 46.09], [4.64, 10.94, 44.0], [4.64, 8.06, 43.23], [3.15, 9.5, 41.69], [0.15, 9.5, 41.69], [4.64, 10.94, 40.15], [4.64, 8.06, 39.38], [4.64, 10.94, 37.29], [4.67, 8.13, 36.47], [3.2, 9.39, 34.95], [0.21, 9.34, 35.0], [4.64, 11.04, 32.21], [4.73, 8.15, 32.28], [4.64, 16.73, 50.82], [4.65, 13.83, 49.97], [3.15, 15.27, 48.41], [0.16, 15.27, 48.41], [4.64, 16.71, 46.87], [4.64, 13.83, 46.09], [4.64, 16.72, 44.0], [4.64, 13.83, 43.23], [3.15, 15.27, 41.69], [0.15, 15.27, 41.69], [4.64, 16.71, 40.15], [4.64, 13.83, 39.38], [4.64, 16.72, 37.29], [4.61, 13.76, 36.57], [3.09, 15.31, 34.94], [0.02, 15.23, 34.93], [4.6, 16.79, 33.63], [4.34, 13.95, 32.44]], "relaxed_positions_A": [[1.5, 6.5, 7.02], [4.49, 6.49, 7.02], [0.0, 3.57, 7.22], [2.99, 0.75, 7.22], [1.45, 8.42, 6.78], [1.54, 4.57, 6.79], [4.53, 8.42, 6.79], [4.45, 4.57, 6.78], [2.99, 6.36, 8.33], [0.0, 6.63, 8.34], [2.99, 4.29, 8.18], [0.0, 0.03, 8.18], [2.99, 2.26, 8.36], [5.98, 2.07, 8.36], [4.49, 2.16, 9.88], [1.5, 2.16, 9.88], [2.99, 7.51, 9.91], [0.0, 5.48, 9.91], [4.38, 4.27, 9.82], [4.59, 0.06, 9.82], [1.6, 4.27, 9.82], [1.39, 0.06, 9.82], [5.98, 2.04, 11.3], [2.99, 2.29, 11.3], [0.0, 0.0, 11.38], [2.99, 4.33, 11.38], [0.0, 6.62, 11.49], [2.99, 6.37, 11.49], [1.5, 6.49, 12.94], [4.49, 6.49, 12.94], [0.0, 3.11, 12.94], [2.99, 1.22, 12.94], [1.4, 8.65, 12.94], [1.59, 4.34, 12.94], [4.59, 8.65, 12.94], [4.39, 4.34, 12.94], [2.99, 6.37, 14.39], [5.98, 6.62, 14.39], [2.99, 4.33, 14.5], [5.98, 0.0, 14.5], [2.99, 2.29, 14.61], [5.98, 2.04, 14.61], [4.49, 2.16, 16.06], [1.5, 2.16, 16.06], [2.99, 7.44, 16.06], [0.0, 5.55, 16.06], [4.39, 4.32, 16.06], [4.59, 0.01, 16.06], [1.59, 4.32, 16.06], [1.4, 0.01, 16.06], [0.0, 2.04, 17.51], [2.99, 2.29, 17.51], [0.0, 0.0, 17.62], [2.99, 4.33, 17.62], [5.98, 6.62, 17.72], [2.99, 6.37, 17.72], [1.5, 6.49, 19.18], [4.49, 6.49, 19.18], [5.98, 3.11, 19.18], [2.99, 1.22, 19.18], [1.4, 8.65, 19.18], [1.59, 4.34, 19.18], [4.59, 8.65, 19.18], [4.39, 4.34, 19.18], [2.99, 6.37, 20.63], [5.98, 6.62, 20.63], [2.99, 4.33, 20.74], [0.0, 0.0, 20.74], [2.99, 2.29, 20.84], [0.0, 2.04, 20.84], [4.49, 2.16, 22.3], [1.5, 2.16, 22.3], [2.99, 7.44, 22.3], [0.0, 5.55, 22.3], [4.39, 4.32, 22.3], [4.59, 0.01, 22.3], [1.59, 4.32, 22.3], [1.4, 0.01, 22.3], [0.0, 2.04, 23.75], [2.99, 2.29, 23.75], [0.0, 0.0, 23.85], [2.99, 4.33, 23.85], [0.0, 6.62, 23.96], [2.99, 6.37, 23.96], [1.51, 6.52, 25.42], [4.49, 6.5, 25.41], [5.96, 3.09, 25.44], [2.98, 1.23, 25.4], [1.41, 8.67, 25.41], [1.55, 4.35, 25.39], [4.61, 8.68, 25.44], [4.35, 4.3, 25.44], [3.02, 6.35, 26.85], [5.96, 6.66, 26.84], [2.89, 4.3, 26.96], [0.02, 0.06, 26.97], [2.85, 2.27, 27.09], [0.05, 2.09, 27.18], [4.34, 2.05, 28.49], [1.48, 2.0, 28.66], [3.13, 7.5, 28.52], [5.71, 5.5, 28.38], [4.36, 4.05, 28.42], [4.65, 0.14, 28.47], [1.56, 4.67, 28.6], [1.56, 17.19, 28.31], [0.67, 1.12, 30.4], [2.83, 2.64, 30.06], [1.01, 16.47, 30.16], [3.05, 4.67, 30.0], [1.71, 7.9, 31.14], [4.25, 6.25, 29.71], [1.5, 15.16, 7.02], [4.49, 15.15, 7.02], [0.0, 12.23, 7.22], [2.99, 9.41, 7.22], [1.45, 17.08, 6.78], [1.54, 13.23, 6.79], [4.53, 17.08, 6.79], [4.45, 13.23, 6.78], [2.99, 15.02, 8.33], [0.0, 15.29, 8.34], [2.99, 12.95, 8.18], [0.0, 8.69, 8.18], [2.99, 10.92, 8.36], [5.98, 10.72, 8.36], [4.49, 10.82, 9.88], [1.5, 10.82, 9.88], [2.99, 16.17, 9.91], [0.0, 14.14, 9.91], [4.38, 12.93, 9.82], [4.59, 8.72, 9.82], [1.6, 12.93, 9.82], [1.39, 8.72, 9.82], [5.98, 10.7, 11.3], [2.99, 10.95, 11.3], [0.0, 8.66, 11.38], [2.99, 12.99, 11.38], [0.0, 15.28, 11.49], [2.99, 15.03, 11.49], [1.5, 15.15, 12.94], [4.49, 15.15, 12.94], [0.0, 11.77, 12.94], [2.99, 9.88, 12.94], [1.4, 17.31, 12.94], [1.59, 13.0, 12.94], [4.59, 17.31, 12.94], [4.39, 13.0, 12.94], [2.99, 15.03, 14.39], [5.98, 15.28, 14.39], [2.99, 12.99, 14.5], [5.98, 8.66, 14.5], [2.99, 10.95, 14.61], [5.98, 10.7, 14.61], [4.49, 10.82, 16.06], [1.5, 10.82, 16.06], [2.99, 16.1, 16.06], [0.0, 14.21, 16.06], [4.39, 12.98, 16.06], [4.59, 8.67, 16.06], [1.59, 12.98, 16.06], [1.4, 8.67, 16.06], [0.0, 10.7, 17.51], [2.99, 10.95, 17.51], [0.0, 8.66, 17.62], [2.99, 12.99, 17.62], [5.98, 15.28, 17.72], [2.99, 15.03, 17.72], [1.5, 15.15, 19.18], [4.49, 15.15, 19.18], [5.98, 11.77, 19.18], [2.99, 9.88, 19.18], [1.4, 17.31, 19.18], [1.59, 13.0, 19.18], [4.59, 17.31, 19.18], [4.39, 13.0, 19.18], [2.99, 15.03, 20.63], [5.98, 15.28, 20.63], [2.99, 12.99, 20.74], [0.0, 8.66, 20.74], [2.99, 10.95, 20.84], [0.0, 10.7, 20.84], [4.49, 10.82, 22.3], [1.5, 10.82, 22.3], [2.99, 16.1, 22.3], [0.0, 14.21, 22.3], [4.39, 12.98, 22.3], [4.59, 8.67, 22.3], [1.59, 12.98, 22.3], [1.4, 8.67, 22.3], [0.0, 10.7, 23.75], [2.99, 10.95, 23.75], [0.0, 8.66, 23.85], [2.99, 12.99, 23.85], [0.0, 15.28, 23.96], [2.99, 15.03, 23.96], [1.53, 15.18, 25.37], [4.52, 15.12, 25.36], [0.02, 11.74, 25.42], [3.01, 9.9, 25.46], [1.4, 0.03, 25.38], [1.62, 12.95, 25.43], [4.59, 0.04, 25.41], [4.41, 12.94, 25.38], [3.03, 14.95, 26.73], [0.02, 15.35, 26.73], [3.05, 12.92, 26.98], [0.04, 8.7, 27.0], [3.06, 10.88, 27.25], [0.04, 10.73, 27.13], [4.57, 10.94, 28.69], [1.45, 10.99, 28.62], [3.27, 16.23, 28.1], [0.33, 14.08, 28.12], [4.6, 13.1, 28.31], [4.7, 8.71, 28.63], [1.76, 12.93, 28.52], [1.45, 8.56, 28.5], [0.1, 10.54, 30.08], [3.75, 11.85, 30.41], [0.14, 8.53, 30.17], [3.98, 13.83, 30.13], [5.72, 15.0, 29.81], [2.74, 15.35, 29.84], [1.71, 2.3, 50.81], [1.71, 16.72, 49.96], [0.21, 0.84, 48.4], [3.2, 0.84, 48.41], [1.7, 2.29, 46.86], [1.71, 16.72, 46.08], [1.7, 2.29, 43.99], [1.71, 16.72, 43.22], [0.21, 0.84, 41.68], [3.2, 0.84, 41.68], [1.7, 2.29, 40.15], [1.71, 16.72, 39.37], [1.7, 2.29, 37.28], [1.69, 16.77, 36.56], [0.19, 0.77, 35.01], [3.15, 0.78, 34.95], [1.72, 2.1, 32.14], [1.57, 16.47, 32.57], [1.71, 8.07, 50.81], [1.71, 5.18, 49.96], [0.21, 6.62, 48.4], [3.2, 6.62, 48.41], [1.7, 8.06, 46.86], [1.71, 5.17, 46.08], [1.7, 8.06, 43.99], [1.71, 5.17, 43.22], [0.21, 6.62, 41.68], [3.2, 6.62, 41.68], [1.7, 8.06, 40.15], [1.71, 5.17, 39.37], [1.7, 8.06, 37.28], [1.73, 5.16, 36.52], [0.33, 6.53, 34.74], [3.28, 6.61, 34.78], [1.77, 8.15, 33.33], [2.02, 5.01, 32.21], [4.7, 5.18, 50.81], [4.7, 2.29, 49.96], [3.2, 3.73, 48.4], [0.21, 3.73, 48.41], [4.7, 5.17, 46.86], [4.7, 2.29, 46.08], [4.7, 5.17, 43.99], [4.7, 2.29, 43.22], [3.2, 3.73, 41.68], [0.21, 3.73, 41.68], [4.7, 5.17, 40.15], [4.7, 2.29, 39.37], [4.7, 5.17, 37.28], [4.7, 2.31, 36.47], [3.25, 3.84, 35.01], [0.24, 3.82, 34.97], [4.73, 5.04, 33.63], [4.73, 2.3, 32.64], [1.71, 13.84, 50.81], [1.71, 10.95, 49.96], [0.21, 12.39, 48.4], [3.2, 12.39, 48.41], [1.7, 13.83, 46.86], [1.71, 10.95, 46.08], [1.7, 13.83, 43.99], [1.71, 10.95, 43.22], [0.21, 12.39, 41.68], [3.2, 12.39, 41.68], [1.7, 13.83, 40.15], [1.71, 10.95, 39.37], [1.7, 13.83, 37.28], [1.7, 10.87, 36.37], [0.11, 12.48, 35.0], [3.22, 12.49, 35.06], [1.68, 13.71, 33.76], [1.7, 11.09, 32.77], [4.7, 10.96, 50.81], [4.7, 8.06, 49.96], [3.2, 9.5, 48.4], [0.21, 9.5, 48.41], [4.7, 10.94, 46.86], [4.7, 8.06, 46.08], [4.7, 10.95, 43.99], [4.7, 8.06, 43.22], [3.2, 9.5, 41.68], [0.21, 9.5, 41.68], [4.7, 10.95, 40.15], [4.7, 8.06, 39.37], [4.7, 10.95, 37.28], [4.72, 8.14, 36.47], [3.24, 9.39, 34.94], [0.26, 9.36, 34.98], [4.74, 11.05, 32.25], [4.81, 8.14, 32.28], [4.7, 16.73, 50.81], [4.7, 13.84, 49.96], [3.2, 15.28, 48.4], [0.21, 15.28, 48.41], [4.7, 16.72, 46.86], [4.7, 13.83, 46.08], [4.7, 16.72, 43.99], [4.7, 13.83, 43.22], [3.2, 15.28, 41.68], [0.21, 15.28, 41.68], [4.7, 16.72, 40.15], [4.7, 13.83, 39.37], [4.7, 16.72, 37.28], [4.68, 13.77, 36.58], [3.17, 15.32, 34.97], [0.13, 15.27, 34.96], [4.67, 16.83, 33.71], [4.53, 14.02, 32.55]], "largest_force_eV_per_A": 0.077}, "notes_on_the_results": {"warnings": ["The joined cell has rearranged, moving an atom of O in Zn₂SnO₄ by 2.3 Å and an atom of La in LaSF by 1.3 Å, and another search could end elsewhere.", "The crystals have begun to react or mix, and the values include that. These atoms have lost at least half of their shortest bonds to their own crystal, and are bonded to the other: 1 O of Zn₂SnO₄ (from Zn to La) and 2 La of LaSF (from F to O)."]}, "run_times": ["structure search with the learned potential PET-MAD and D3 (332 atoms): 1,970 s on 16 vCPUs (AMD EPYC).", "r²SCAN+rVV10 potentials and edges of a bulk crystal in our DFT code, 2 runs (6 to 14 atoms): 9 to 10 s each on 16 vCPUs (AMD EPYC, Intel Xeon).", "HSE06 band edges of a bulk crystal in our DFT code, 2 runs (6 to 14 atoms): 15 to 19 s each on 16 vCPUs (AMD EPYC, Intel Xeon).", "r²SCAN+rVV10 relaxation of a slab in our DFT code, 2 runs (332 atoms): 1,763 to 4,048 s each on 60 vCPUs (Intel Xeon).", "r²SCAN+rVV10 single point of a slab in our DFT code, 2 runs (332 atoms): 376 to 590 s each on 60 vCPUs (Intel Xeon).", "r²SCAN+rVV10 relaxation of a slab in our DFT code, 3 runs (108 to 224 atoms): 369 to 907 s each on 16 vCPUs (AMD EPYC, Intel Xeon).", "r²SCAN+rVV10 single point of a slab in our DFT code, 3 runs (108 to 224 atoms): 105 to 385 s each on 16 vCPUs (AMD EPYC, Intel Xeon)."]}